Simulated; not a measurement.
{"material": "Pnma SrH₂(100) on I4₁/a CaMoO₄(001)", "family": "junctions of semiconductors and insulators", "design": {"substrate": "CaMoO4", "film": "SrH2", "fit": 1}, "method": "One abrupt interface between two stoichiometric slabs in vacuum, at 0 K, with the film strained to the substrate. Indices are on the axes of each space group's standard setting. Each crystal was relaxed beforehand in r²SCAN+rVV10 in VASP. The learned potential PET-MAD ranked its faces and endings, and with D3 chose the arrangement, and but for magnetic metals and some other magnets set the film's thinning and inner displacements and each slab's far face, which DFT holds as they are. r²SCAN+rVV10 in our DFT code (PAW, 480 eV, dipole correction) relaxed up to 6 Å on each side of the interface, and the same atoms of each slab alone, for up to three pairs of endings. The values are those of the pair with the highest work of separation less the cost of its two cuts, which is the potential's less what the bare slabs gain in DFT. Band edges are those of the unstrained bulk crystals in HSE06, plus any spin–orbit shift from r²SCAN in VASP, lined up by the atoms' potentials in each slab's middle, and followed to the interface along any field there.", "check_against_measurements": {"summary": "The valence offsets were compared with published measurements on 103 pairs, whatever face was measured, and the conduction offsets on 40, many of them derived from measured gaps. They were 0.91 and 0.93 eV off (root mean square). Half of the valence offsets were within 0.38 eV, but 19 missed by over 1 eV, and the worst by 3.9 eV. Sorted afterwards, those with a face that is said to be made neutral by a partly filled plane, or with a warning of a field, did no better than predicting no change, and those with a gap of over 6 eV were about 1.2 eV off. The work and the dipole are unchecked. About a fifth of the library was added after this comparison: most of its magnets, ordered alloys and semimetals, every crystal of over 24 atoms, and those with Pr, Nd or a noble gas.", "properties": {"valence offset": {"bar": "missed, with a mean error in a change of 0.92 eV, against a bar of 0.35 and 1.76 for predicting no change", "least_change_taken_as_resolved": "0.95 eV"}, "conduction offset": {"bar": "missed, with a mean error in a change of 0.70 eV, against a bar of 0.35 and 1.42 for predicting no change", "least_change_taken_as_resolved": "0.95 eV"}}}, "known_limit": "Our DFT code often warns that a k-mesh, which is shifted off Γ, lacks the crystal's symmetry. For 107 bulk crystals with that warning, the HSE06 gaps were within 0.1 eV of VASP's. Its effect on the slabs is untested.", "warnings": ["Nothing tests how far the two crystals would react in time, or whether this interface could be grown. Other faces, endings or oxygen contents can give very different values."], "substrate": {"formula": "CaMoO4", "space_group": "I4_1/a", "lattice_lengths_A": [5.209, 5.209, 11.305], "face": "(001)", "cells_in_the_ending": 1, "outer_planes_before_relaxing": "O₂, CaMo at 1.0 Å, O₂ at 1.9 Å, O₂ at 2.8 Å", "on_the_relaxed_bare_face": "each element's outermost atom lies at a depth of 0.0 Å for O, 1.0 Å for Mo and 1.0 Å for Ca", "hse06_gap_eV": 4.82, "r2scan_rvv10_gap_without_spin_orbit_coupling_eV": 3.75, "spin_orbit_coupling_included": true, "bare_ionisation_energy_eV": 8.53, "bare_electron_affinity_eV": 3.71}, "film": {"formula": "SrH2", "space_group": "Pnma", "lattice_lengths_A": [6.319, 3.831, 7.287], "face": "(100)", "cells_in_the_ending": 1, "outer_planes_before_relaxing": "H, H at 0.8 Å, Sr₂ at 1.4 Å, H at 2.1 Å", "on_the_relaxed_bare_face": "each element's outermost atom lies at a depth of 0.0 Å for H and 0.9 Å for Sr", "note": "The lattice lengths are the unstrained crystal's, and the bare levels the strained film's.", "hse06_gap_eV": 4.21, "r2scan_rvv10_gap_without_spin_orbit_coupling_eV": 3.66, "spin_orbit_coupling_included": true, "bare_ionisation_energy_eV": 5.89, "bare_electron_affinity_eV": 1.68}, "fit": "2 cells of SrH₂(100) on 2 of CaMoO₄(001), with [001] along [110], in 54.3 Å² and 156 atoms; the film is strained by +1.1% and −3.9% in the plane and +0.8% along its normal", "values": {"valence_offset_eV": 2.15, "conduction_offset_eV": 1.54, "work_of_separation_J_per_m2": 1.06, "shortest_distance_across_A": 2.38, "interface_dipole_eV": -0.49, "alignment": "staggered (type II), with the lower conduction edge in CaMoO₄ and the higher valence edge in SrH₂"}, "standard_errors": {}, "definitions": {"valence_offset_eV": "The film's valence edge less the substrate's.", "conduction_offset_eV": "The film's conduction edge less the substrate's.", "work_of_separation_J_per_m2": "The energy to part the interface into two relaxed slabs, with the film still strained.", "shortest_distance_across_A": "The shortest distance between an atom of the substrate and one of the film.", "interface_dipole_eV": "How far joining raises the film's levels against the substrate's, from where a common vacuum level puts them."}, "search": ["the learned potential PET-MAD, with D3's dispersion, relaxed 32 placings, and has a work of separation of 1.12 J/m² for this one", "CaMoO₄ ends, before relaxing and in one cell of its face, in O₂, CaMo at 1.0 Å, O₂ at 1.9 Å, O₂ at 2.8 Å", "SrH₂ ends, before relaxing and in one cell of its face, in H, H at 0.8 Å, Sr₂ at 1.4 Å, H at 2.1 Å"], "other_endings": [], "bonding": "shortest distance across 2.38 Å (H–Ca, the film's atom first); contacts within 1.17 times their covalent radii and 0.7 Å of both atoms' shortest: H–Ca 1.8 per nm² at 2.38 Å, Sr–O 11.1 per nm² at 2.40–2.83 Å", "structure": {"cell_A": [[5.209, 5.209, 0.0], [-5.209, 5.209, 0.0], [0.0, 0.0, 51.2]], "symbols": "O O Ca Mo O O O O Ca Mo O O O O Ca Mo O O O O Ca Mo O O O O Ca Mo O O O O Ca Mo O O O O Ca Mo O O O O Ca Mo O O O O Ca Mo O O O O Ca Mo O O O O Ca Mo O O O O Ca Mo O O O O Ca Mo O O O O Ca Mo O O H H Sr Sr H H H H Sr Sr H H H H Sr Sr H H H H Sr Sr H H H H Sr Sr H H H H Sr Sr H H H H Sr Sr H H H H Sr Sr H H H H Sr Sr H H H H Sr Sr H H H H Sr Sr H H H H Sr Sr H H", "substrate_atoms": 84, "positions_from_the_learned_potential_A": [[0.88, 4.06, 6.57], [-0.88, 6.37, 6.57], [2.6, 2.6, 7.6], [-0.0, 0.0, 7.54], [3.92, 4.32, 8.45], [-3.93, 6.1, 8.45], [1.26, 3.45, 9.39], [-1.25, 6.97, 9.38], [-2.61, 5.21, 10.32], [-0.0, 2.6, 10.33], [-0.8, 9.06, 11.3], [0.8, 1.36, 11.3], [-1.81, 6.55, 12.21], [1.81, 3.87, 12.21], [0.0, 0.0, 13.17], [2.6, 2.6, 13.17], [1.34, 1.81, 14.14], [-1.34, 8.61, 14.14], [-1.34, 6.01, 15.03], [1.34, 4.41, 15.03], [0.0, 2.6, 16.0], [-2.6, 5.21, 16.0], [-3.4, 6.47, 16.97], [3.4, 3.95, 16.97], [0.8, 3.95, 17.86], [-0.8, 6.47, 17.86], [2.6, 2.6, 18.83], [0.0, 0.0, 18.83], [3.95, 4.41, 19.8], [-3.95, 6.01, 19.8], [1.23, 3.4, 20.78], [-1.27, 7.01, 20.71], [-2.6, 5.21, 21.62], [-0.01, 2.6, 21.74], [-0.81, 9.08, 22.59], [0.84, 1.32, 22.67], [-1.79, 6.52, 23.56], [1.7, 3.76, 23.58], [5.17, 5.19, 24.42], [-2.64, 7.74, 24.52], [1.49, 1.56, 25.61], [-1.37, 8.67, 25.31], [0.88, 9.27, 6.57], [-0.88, 1.16, 6.57], [2.6, 7.81, 7.6], [-0.0, 5.21, 7.54], [-1.29, 4.32, 8.45], [1.28, 6.1, 8.45], [1.26, 8.66, 9.39], [-1.25, 1.76, 9.38], [2.6, 5.21, 10.32], [-0.0, 7.81, 10.33], [-0.8, 3.85, 11.3], [0.8, 6.57, 11.3], [3.4, 6.55, 12.21], [-3.4, 3.87, 12.21], [0.0, 5.21, 13.17], [-2.6, 2.6, 13.17], [1.34, 7.01, 14.14], [-1.34, 3.4, 14.14], [3.87, 6.01, 15.03], [-3.87, 4.41, 15.03], [0.0, 7.81, 16.0], [2.6, 5.21, 16.0], [1.81, 6.47, 16.97], [-1.81, 3.95, 16.97], [0.8, 9.16, 17.86], [-0.8, 1.26, 17.86], [-2.6, 2.6, 18.83], [0.0, 5.21, 18.83], [-1.26, 4.41, 19.8], [1.26, 6.01, 19.8], [1.28, 8.62, 20.71], [-1.25, 1.81, 20.76], [2.6, 5.2, 21.63], [0.0, 7.81, 21.64], [-0.86, 3.84, 22.72], [0.83, 6.56, 22.61], [3.53, 6.6, 23.52], [-3.42, 3.94, 23.59], [0.03, 5.24, 24.47], [-2.52, 2.67, 24.44], [1.47, 6.97, 25.29], [-1.45, 3.53, 25.62], [-1.62, 3.52, 44.63], [1.48, 6.61, 44.4], [1.28, 9.02, 43.75], [-0.1, 5.04, 43.43], [-2.31, 5.43, 42.79], [-0.3, 7.44, 42.19], [-2.38, 2.75, 41.77], [-0.32, 4.82, 41.02], [-2.62, 5.12, 40.42], [1.31, 6.44, 40.32], [0.98, 8.71, 39.66], [-1.08, 6.64, 38.96], [-1.6, 3.55, 38.59], [1.55, 6.68, 37.87], [1.23, 8.96, 37.25], [-0.07, 5.05, 37.11], [-2.36, 5.38, 36.5], [-0.29, 7.46, 35.78], [-2.38, 2.74, 35.4], [-0.32, 4.82, 34.68], [-2.6, 5.14, 34.06], [1.31, 6.44, 33.93], [0.99, 8.73, 33.31], [-1.08, 6.64, 32.59], [-1.6, 3.55, 32.22], [1.55, 6.69, 31.52], [1.23, 8.97, 30.83], [-0.07, 5.05, 30.73], [-2.35, 5.37, 30.11], [-0.3, 7.44, 29.48], [-2.34, 2.7, 29.01], [-0.33, 4.78, 28.41], [-2.53, 5.17, 27.57], [1.3, 6.45, 27.63], [0.94, 8.9, 27.04], [-0.85, 6.34, 26.42], [-4.22, 6.12, 44.63], [-1.13, 9.21, 44.4], [3.89, 6.42, 43.75], [-2.7, 7.64, 43.43], [0.3, 2.82, 42.79], [2.31, 4.84, 42.19], [-4.99, 5.35, 41.77], [-2.92, 7.42, 41.02], [-0.01, 2.52, 40.42], [-1.3, 9.05, 40.32], [3.58, 6.11, 39.66], [1.52, 4.04, 38.96], [-4.2, 6.15, 38.59], [-1.06, 9.28, 37.87], [3.83, 6.36, 37.25], [-2.68, 7.66, 37.11], [0.25, 2.77, 36.5], [2.31, 4.85, 35.78], [-4.99, 5.34, 35.4], [-2.92, 7.42, 34.68], [0.0, 2.54, 34.06], [-1.3, 9.05, 33.93], [3.59, 6.12, 33.31], [1.52, 4.04, 32.59], [-4.2, 6.15, 32.22], [-1.05, 9.29, 31.52], [3.85, 6.38, 30.86], [-2.68, 7.65, 30.73], [0.26, 2.78, 30.13], [2.32, 4.86, 29.47], [0.16, 0.17, 29.11], [-2.93, 7.4, 28.37], [0.06, 2.58, 27.54], [-1.33, 9.03, 27.67], [3.9, 6.01, 26.62], [1.44, 4.29, 26.41]], "relaxed_positions_A": [[0.88, 4.06, 6.57], [-0.88, 6.37, 6.57], [2.6, 2.6, 7.6], [-0.0, 0.0, 7.54], [3.92, 4.32, 8.45], [-3.93, 6.1, 8.45], [1.26, 3.45, 9.39], [-1.25, 6.97, 9.38], [-2.61, 5.21, 10.32], [0.0, 2.6, 10.33], [-0.8, 9.06, 11.3], [0.8, 1.36, 11.3], [-1.81, 6.55, 12.21], [1.81, 3.87, 12.21], [0.0, 0.0, 13.17], [2.6, 2.6, 13.17], [1.34, 1.81, 14.14], [-1.34, 8.61, 14.14], [-1.34, 6.01, 15.03], [1.34, 4.41, 15.03], [0.0, 2.6, 16.0], [-2.6, 5.21, 16.0], [-3.4, 6.47, 16.97], [3.4, 3.95, 16.97], [0.8, 3.95, 17.86], [-0.8, 6.47, 17.86], [2.6, 2.6, 18.83], [0.0, 0.0, 18.83], [3.95, 4.41, 19.8], [-3.95, 6.01, 19.8], [1.23, 3.39, 20.73], [-1.26, 7.01, 20.67], [-2.6, 5.21, 21.64], [0.0, 2.59, 21.73], [-0.8, 9.08, 22.58], [0.84, 1.31, 22.64], [-1.79, 6.54, 23.5], [1.69, 3.77, 23.48], [5.22, 5.16, 24.48], [-2.66, 7.76, 24.46], [1.47, 1.59, 25.54], [-1.42, 8.7, 25.26], [0.88, 9.27, 6.57], [-0.88, 1.16, 6.57], [2.6, 7.81, 7.6], [-0.0, 5.21, 7.54], [-1.29, 4.32, 8.45], [1.28, 6.1, 8.45], [1.26, 8.66, 9.39], [-1.25, 1.76, 9.38], [2.6, 5.21, 10.32], [0.0, 7.81, 10.33], [-0.8, 3.85, 11.3], [0.8, 6.57, 11.3], [3.4, 6.55, 12.21], [-3.4, 3.87, 12.21], [0.0, 5.21, 13.17], [-2.6, 2.6, 13.17], [1.34, 7.01, 14.14], [-1.34, 3.4, 14.14], [3.87, 6.01, 15.03], [-3.87, 4.41, 15.03], [0.0, 7.81, 16.0], [2.6, 5.21, 16.0], [1.81, 6.47, 16.97], [-1.81, 3.95, 16.97], [0.8, 9.16, 17.86], [-0.8, 1.26, 17.86], [-2.6, 2.6, 18.83], [0.0, 5.21, 18.83], [-1.26, 4.41, 19.8], [1.26, 6.01, 19.8], [1.27, 8.61, 20.67], [-1.24, 1.81, 20.72], [2.61, 5.2, 21.66], [0.01, 7.81, 21.63], [-0.85, 3.85, 22.68], [0.82, 6.55, 22.58], [3.54, 6.59, 23.5], [-3.42, 3.89, 23.51], [0.02, 5.24, 24.47], [-2.52, 2.65, 24.42], [1.46, 6.95, 25.25], [-1.47, 3.54, 25.57], [-1.62, 3.54, 44.57], [1.47, 6.63, 44.34], [1.28, 9.04, 43.69], [-0.1, 5.05, 43.37], [-2.31, 5.45, 42.73], [-0.3, 7.46, 42.13], [-2.39, 2.77, 41.71], [-0.32, 4.84, 40.96], [-2.62, 5.14, 40.36], [1.3, 6.46, 40.26], [0.97, 8.73, 39.6], [-1.09, 6.66, 38.9], [-1.6, 3.56, 38.53], [1.54, 6.7, 37.81], [1.22, 8.98, 37.19], [-0.08, 5.07, 37.05], [-2.36, 5.4, 36.44], [-0.3, 7.48, 35.72], [-2.39, 2.76, 35.34], [-0.32, 4.84, 34.62], [-2.61, 5.16, 34.0], [1.3, 6.46, 33.87], [0.98, 8.74, 33.25], [-1.09, 6.66, 32.53], [-1.6, 3.56, 32.16], [1.55, 6.71, 31.43], [1.24, 9.01, 30.82], [-0.08, 5.07, 30.7], [-2.36, 5.39, 30.05], [-0.27, 7.48, 29.37], [-2.39, 2.79, 28.87], [-0.32, 4.8, 28.36], [-2.54, 5.2, 27.55], [1.29, 6.44, 27.59], [0.87, 9.22, 26.58], [-0.87, 6.36, 26.37], [-4.23, 6.14, 44.57], [-1.13, 9.23, 44.34], [3.88, 6.44, 43.69], [-2.71, 7.66, 43.37], [0.29, 2.84, 42.73], [2.3, 4.86, 42.13], [-4.99, 5.37, 41.71], [-2.93, 7.44, 40.96], [-0.02, 2.54, 40.36], [-1.3, 9.07, 40.26], [3.57, 6.13, 39.6], [1.52, 4.06, 38.9], [-4.21, 6.17, 38.53], [-1.06, 9.3, 37.81], [3.82, 6.37, 37.19], [-2.68, 7.68, 37.05], [0.24, 2.79, 36.44], [2.31, 4.87, 35.72], [-4.99, 5.36, 35.34], [-2.93, 7.44, 34.62], [-0.0, 2.56, 34.0], [-1.3, 9.07, 33.87], [3.59, 6.14, 33.25], [1.52, 4.06, 32.53], [-4.21, 6.17, 32.16], [-1.06, 9.31, 31.43], [3.85, 6.4, 30.82], [-2.7, 7.67, 30.7], [0.24, 2.79, 30.05], [2.32, 4.89, 29.38], [0.21, 0.18, 29.01], [-2.92, 7.44, 28.31], [0.05, 2.59, 27.51], [-1.32, 9.07, 27.63], [3.83, 6.05, 26.56], [1.39, 4.3, 26.31]], "largest_force_eV_per_A": 0.068}, "run_times": ["structure search with the learned potential PET-MAD and D3 (156 atoms): 296 s on 16 vCPUs (AMD EPYC).", "r²SCAN+rVV10 potentials and edges of a bulk crystal in our DFT code, 2 runs (12 atoms): 6 s each on 16 vCPUs (AMD EPYC, Intel Xeon).", "HSE06 band edges of a bulk crystal in our DFT code, 2 runs (12 atoms): 5 to 10 s each on 16 vCPUs (AMD EPYC).", "r²SCAN+rVV10 relaxation of a slab in our DFT code, 3 runs (72 to 156 atoms): 29 to 408 s each on 16 vCPUs (Intel Xeon).", "r²SCAN+rVV10 single point of a slab in our DFT code, 3 runs (72 to 156 atoms): 51 to 318 s each on 16 vCPUs (AMD EPYC, Intel Xeon)."]}